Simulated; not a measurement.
{"formula": "BaTiGe2O7", "space_group": "C2", "property": "Bader charges", "method": {"name": "r²SCAN, with Bader's analysis of the density", "program": "our DFT code", "known_error": "In our tests on over 100 crystals, our DFT code's and VASP's mean charges of an element differed by 0.01 e in the median, and by about 0.3 e at most, in perchlorates, where our DFT code's match a calculation with all the electrons."}, "notes": ["Sites are numbered by element in the order of the structure's list, and are given only where an element's atoms differ by 0.05 e or more.", "A Bader charge is not an oxidation state: in a salt it's usually smaller, and in an alloy it also counts how the atoms share the space.", "Our own script averages the atoms' charges, and gives any maximum of the density on a bond between two like atoms of a non-metal or metalloid to those atoms.", "The remaining notes are on the crystal's structure and ground state.", "In a wide-gap oxide of Ti, V, Nb, Ta, Mo or W, the gap in r²SCAN is typically 0 to 15% below the measured edge of absorption, by our tests."], "values": {"mean_charges_e": {"Ba": 1.62, "Ti": 2.4, "Ge": 2.47, "O": -1.28}, "charges_of_unlike_sites_e": {"O1": -1.34, "O2": -1.3, "O3": -1.27, "O4": -1.24}, "mean_basin_volumes_Å3": {"Ba": 22.1, "Ti": 7.3, "Ge": 8.0, "O": 14.5}}, "structure": {"cell": {"a": 7.192, "b": 8.562, "c": 4.822, "beta": 97.46}, "sites": [["Ba", "2a", 0, 0, 0], ["Ti", "2a", 0, 0.5739, 0], ["Ge", "4c", 0.2195, 0.2576, 0.4371], ["O", "2b", 0, 0.1707, 0.5], ["O", "4c", 0.1369, 0.7589, 0.2498], ["O", "4c", 0.1584, 0.4238, 0.228], ["O", "4c", 0.189, 0.614, 0.7707]], "relaxed_in": "r²SCAN", "starting_structure": "a guess, made by putting other elements into a known structure and scaling its cell"}, "ground_state": {"method": "r²SCAN", "program": "our DFT code", "energy_above_hull_meV_per_atom": 111, "magnetic_order": "none"}, "run_times": {"this_property": ["Our DFT code, r²SCAN single point with Bader charges (11 atoms, 288 k-points): 37 s on 4 vCPUs (AMD EPYC)."]}}